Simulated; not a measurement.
{"material": "amorphous La₄₀Si₃₆Al₂₄ oxide", "family": "silicate, aluminate and oxynitride glasses", "design": {"Al": 24, "Mg": 0, "Sr": 0, "La": 40, "Y": 0, "Sc": 0, "Ta": 0, "Ti": 0, "nitrogen": 0}, "nominal_atomic_percent": {"La": 14.93, "Si": 13.43, "Al": 8.96, "O": 62.69}, "method": "One small cell of this glass, which a learned potential quenched from the melt. r²SCAN in the DFT code relaxed the atoms without spin, in a cell whose volume the potential had set, and HSE06 was run on the result. A gap lies between a cell's highest filled and lowest empty levels at Γ, so tail and defect states count. The formation energy is from the elements' crystals and O₂ and N₂ molecules, with no correction. The quench is many orders of magnitude faster than any real melt's, and the glass has no hydrogen or pores, so a deposited film may be denser or lighter. This composition may crystallise or unmix when it is really melted.", "check_against_measurements": "None of these values has been checked against measurements.", "atoms_in_the_cell": {"Al": 7, "La": 11, "O": 49, "Si": 11}, "shows_crystalline_order": false, "formation_energy_ev_per_atom": -3.307, "r2scan_gap_ev": 4.288, "hse06_gap_ev": 5.527, "relaxation": {"converged": true, "steps": 7, "energy_change_ev": -0.119, "largest_force_left_ev_per_angstrom": 0.048}, "structure_from_the_learned_potential": {"cubic_cell_side_angstrom": 10.375, "positions_angstrom": {"Al": [[9.35, 7.912, 5.614], [8.714, 2.978, 9.866], [2.98, 8.068, 9.232], [3.065, 4.642, 4.069], [0.4, 0.803, 2.927], [8.097, 3.314, 2.82], [6.872, 5.08, 8.175]], "La": [[8.325, 6.605, 2.537], [6.831, 0.925, 0.841], [3.129, 1.621, 1.448], [4.735, 6.536, 6.403], [7.838, 1.796, 6.687], [0.79, 5.096, 6.773], [3.999, 2.786, 7.319], [0.24, 0.332, 9.181], [2.064, 7.964, 1.977], [5.24, 9.528, 4.489], [4.479, 4.929, 0.332]], "O": [[6.809, 5.231, 6.399], [9.445, 2.649, 3.815], [7.716, 3.668, 8.634], [5.332, 8.838, 6.836], [6.767, 9.263, 8.987], [0.148, 6.265, 8.719], [0.032, 3.249, 9.631], [5.52, 2.435, 5.453], [9.013, 3.902, 6.155], [5.73, 7.113, 4.283], [3.301, 6.944, 0.138], [9.638, 4.657, 2.407], [1.701, 9.896, 6.903], [2.118, 2.065, 6.216], [9.058, 8.561, 4.001], [4.1, 9.418, 9.152], [8.022, 3.043, 1.071], [9.171, 8.473, 9.452], [5.596, 0.936, 7.831], [6.966, 9.414, 2.607], [2.716, 7.498, 7.565], [5.04, 2.306, 0.437], [4.159, 3.482, 3.322], [0.765, 0.378, 4.577], [8.417, 8.495, 6.963], [2.405, 3.883, 0.588], [10.098, 1.09, 6.979], [7.602, 0.201, 4.885], [8.545, 1.231, 9.517], [3.291, 4.879, 5.787], [2.2, 4.092, 8.343], [5.955, 6.253, 1.786], [4.451, 0.994, 3.405], [7.323, 6.686, 8.692], [8.964, 6.275, 5.148], [1.498, 10.211, 1.878], [5.134, 4.899, 8.421], [7.483, 4.632, 3.894], [3.123, 8.348, 5.132], [4.324, 8.398, 2.487], [3.545, 6.027, 3.038], [6.634, 2.284, 3.024], [0.672, 7.627, 5.962], [9.132, 0.36, 2.476], [1.053, 2.399, 2.409], [1.314, 4.435, 4.074], [10.242, 7.107, 1.043], [1.312, 8.506, 9.744], [2.113, 1.733, 9.531]], "Si": [[4.937, 6.937, 2.864], [0.033, 7.403, 9.823], [8.213, 9.907, 3.537], [5.376, 9.742, 8.188], [1.634, 3.321, 9.652], [1.075, 0.864, 6.065], [8.053, 4.95, 5.388], [0.245, 3.608, 3.173], [5.243, 2.37, 3.859], [2.062, 8.4, 6.325], [7.885, 8.169, 8.457]]}}, "structure_relaxed_by_dft": {"cubic_cell_side_angstrom": 10.375, "positions_angstrom": {"Al": [[9.343, 7.919, 5.637], [8.724, 3.001, 9.855], [2.961, 8.048, 9.239], [3.064, 4.626, 4.043], [0.408, 0.779, 2.922], [8.105, 3.336, 2.819], [6.883, 5.105, 8.174]], "La": [[8.298, 6.642, 2.575], [6.8, 0.964, 0.856], [3.129, 1.623, 1.438], [4.735, 6.53, 6.415], [7.857, 1.762, 6.701], [0.779, 5.114, 6.809], [3.982, 2.762, 7.309], [0.259, 0.365, 9.207], [2.062, 7.929, 1.998], [5.241, 9.527, 4.502], [4.53, 4.883, 0.344]], "O": [[6.833, 5.257, 6.404], [9.434, 2.672, 3.843], [7.73, 3.702, 8.633], [5.313, 8.828, 6.851], [6.75, 9.292, 8.989], [0.074, 6.289, 8.729], [0.052, 3.241, 9.653], [5.507, 2.389, 5.43], [9.031, 3.916, 6.174], [5.735, 7.113, 4.28], [3.293, 6.926, 0.14], [9.617, 4.643, 2.378], [1.743, 9.892, 6.894], [2.136, 2.049, 6.173], [9.099, 8.574, 4.014], [4.085, 9.404, 9.155], [8.015, 3.043, 1.06], [9.142, 8.507, 9.476], [5.555, 0.932, 7.837], [6.992, 9.363, 2.642], [2.712, 7.485, 7.569], [5.038, 2.342, 0.42], [4.134, 3.44, 3.309], [0.766, 0.348, 4.573], [8.388, 8.465, 6.977], [2.432, 3.871, 0.593], [10.126, 1.09, 6.978], [7.625, 0.203, 4.893], [8.533, 1.26, 9.463], [3.282, 4.864, 5.768], [2.208, 4.137, 8.352], [5.979, 6.257, 1.798], [4.529, 0.966, 3.305], [7.289, 6.708, 8.733], [8.975, 6.282, 5.14], [1.489, 10.183, 1.865], [5.14, 4.904, 8.418], [7.485, 4.647, 3.913], [3.101, 8.293, 5.114], [4.322, 8.389, 2.483], [3.571, 6.005, 3.015], [6.649, 2.316, 3.017], [0.664, 7.632, 5.99], [9.126, 0.377, 2.487], [1.025, 2.385, 2.398], [1.309, 4.448, 4.033], [10.212, 7.125, 1.046], [1.295, 8.507, 9.746], [2.149, 1.761, 9.482]], "Si": [[4.946, 6.934, 2.863], [10.373, 7.431, 9.834], [8.228, 9.905, 3.543], [5.355, 9.739, 8.188], [1.657, 3.338, 9.65], [1.092, 0.841, 6.058], [8.07, 4.957, 5.397], [0.225, 3.605, 3.165], [5.248, 2.352, 3.831], [2.068, 8.383, 6.329], [7.861, 8.189, 8.481]]}}, "run_times": ["a learned potential's quench at 7 K/ps in LAMMPS, 4 melts to a run, 4 runs (402 atoms): 3,388 to 3,438 s each on 4 vCPUs (AMD EPYC).", "a learned potential's quench of 6 small cells in LAMMPS (78 atoms): 215 s on 4 vCPUs (AMD EPYC).", "r²SCAN relaxation, 6 runs (78 to 83 atoms): 33 to 167 s each on 16 vCPUs (AMD EPYC, Intel Xeon).", "r²SCAN single point, 6 runs (78 to 83 atoms): 6 to 22 s each on 16 vCPUs (AMD EPYC, Intel Xeon).", "HSE06 single point, 6 runs (78 to 83 atoms): 22 to 54 s each on 16 vCPUs (AMD EPYC, Intel Xeon)."]}